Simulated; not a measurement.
{"material": "R-3m Bi(0001) on Pnma CaTiO₃(010)", "family": "metals on semiconductors and insulators", "design": {"substrate": "CaTiO3", "film": "Bi", "fit": 1}, "method": "One abrupt interface between two stoichiometric slabs in vacuum, at 0 K, with the film strained to the substrate. Each crystal was relaxed beforehand in r²SCAN+rVV10 in VASP. The learned potential PET-MAD ranked its faces and endings, and with D3 chose the arrangement, and but for a ferromagnet set the film's thinning and inner displacements and each slab's far face, which DFT holds as they are. r²SCAN+rVV10 in our DFT code (PAW, 480 eV, dipole correction) relaxed up to 6 Å on each side of the interface, and the same atoms of each slab alone, for up to three pairs of endings. The values are those of the pair with the highest work of separation less what its two cuts cost in the potential. Band edges are those of the unstrained bulk crystals in HSE06, plus any spin–orbit shift from r²SCAN in VASP, lined up by the atoms' potentials in each slab's middle, and followed to the interface along any field there.", "check_against_measurements": {"summary": "The barriers were compared with published measurements on 249 pairs, whatever face was measured and with a pair's two barriers related by its measured gap, and were 0.45 eV off for electrons and 0.53 for holes (root mean square), with the largest misses on wide gaps. Their differences between two substrates under one metal beat predicting none, though for electrons only narrowly without the gaps of over 5 eV, but those between two metals on one substrate didn't: they were 0.44 eV off against 0.38, though 70% of those measured at 0.2 eV or more had the right sign. The works were compared with those of 62 pairs, mostly from liquid drops on ceramics or glass and then raised by 28% (the median by which the solid metals' calculated surface energies exceed their liquids' measured surface tensions), and were 0.76 J/m² too high on average, most of all on nitrides, SiC and diamond, and their differences were worse than predicting none (1.04 against 0.54 J/m²). The dipole is unchecked. Where two metals' barriers were calculated to differ by 0.65 eV or more, the measured difference was typically a third of that, so a ranking of metals is the calculation's, and may not hold in real contacts. The 25 electron barriers that were calculated at 0.6 eV or less, with 1.5 eV or more for holes, were 0.5 eV too low on average. About a fifth of the library was added after this comparison: most of its magnets, ordered alloys and semimetals, every crystal of over 24 atoms, and those with Pr, Nd or a noble gas. Eleven electron barriers with those metals, seven of them Cr's, were then 0.77 eV off, or 0.43 without Cr on BN, which was 2.2 eV too low. Three more were stopped unfinished.", "properties": {"electron barrier": {"bar": "missed, with an error in a change of substrate of 0.63 eV, against a bar of 0.40 and 1.31 for predicting no change", "least_change_taken_as_resolved": "0.65 eV"}, "hole barrier": {"bar": "missed, with an error in a change of substrate of 0.80 eV, against a bar of 0.40 and 1.71 for predicting no change", "least_change_taken_as_resolved": "0.8 eV"}}, "failed": {"a barrier's change between two metals on one substrate": "an error of 0.44 eV, against a bar of 0.40 and 0.38 for predicting no change", "work of separation": "an error in a change of 1.04 J/m², against a bar of 0.45 and 0.54 for predicting no change"}}, "known_limit": "Against measurements of liquid metals on crystals with a gap, this method's works of separation did worse than predicting no change. They are those of ideal, clean faces, and can be many times the measured ones, above all on diamond, SiC and nitrides. Where a line on other endings gives only their values, their warnings weren't printed. Such an ending may have a field, charge in its bands, next to no gap or rearranged atoms, as about half of those in a test of junctions did.", "warnings": ["Nothing tests whether the two crystals would react, or whether this interface could be grown. Other faces, endings or oxygen contents can give very different values."], "substrate": {"formula": "CaTiO3", "space_group": "Pnma", "lattice_lengths_A": [5.444, 7.62, 5.363], "face": "(010)", "cells_in_the_ending": 1, "outer_planes_before_relaxing": "O₂, Ti₂ at 0.3 Å, O₂ at 0.6 Å, Ca₂O₂ at 2.2 Å", "hse06_gap_eV": 3.93, "spin_orbit_coupling_included": false, "bare_ionisation_energy_eV": 7.64, "bare_electron_affinity_eV": 3.72}, "film": {"formula": "Bi", "space_group": "R-3m", "lattice_lengths_A": [4.524, 4.524, 12.052], "face": "(0001)", "cells_in_the_ending": 1, "outer_planes_before_relaxing": "Bi, Bi at 1.6 Å", "bare_work_function_eV": 4.1}, "fit": "5 cells of Bi(0001) on 3 of CaTiO₃(010), with [10-10] along [101], in 87.6 Å² and 180 atoms; the film is strained by +1.5% and −2.6% in the plane and +1.1% along its normal", "values": {"electron_barrier_eV": 0.68, "hole_barrier_eV": 3.25, "work_of_separation_J_per_m2": 0.39, "shortest_distance_across_A": 2.93, "interface_dipole_eV": -0.29}, "standard_errors": {}, "definitions": {"electron_barrier_eV": "The substrate's conduction edge less the Fermi level.", "hole_barrier_eV": "The Fermi level less the substrate's valence edge.", "work_of_separation_J_per_m2": "The energy to part the interface into two relaxed slabs, with the film still strained.", "shortest_distance_across_A": "The shortest distance between an atom of the substrate and one of the film.", "interface_dipole_eV": "How far joining raises the film's levels against the substrate's, from where a common vacuum level puts them."}, "search": ["the learned potential PET-MAD, with D3's dispersion, relaxed 32 placings of 2 pairs of endings, and has a work of separation of 0.41 J/m² for this one", "CaTiO₃ ends, before relaxing and in one cell of its face, in O₂, Ti₂ at 0.3 Å, O₂ at 0.6 Å, Ca₂O₂ at 2.2 Å", "Bi ends, before relaxing and in one cell of its face, in Bi, Bi at 1.6 Å"], "other_endings": ["in the same DFT with CaTiO₃ ending in Ca₂O₂, O₂ at 1.6 Å, Ti₂ at 1.9 Å, O₂ at 2.2 Å, which ranks 0.02 J/m² behind: electron barrier 2.10 eV, hole barrier 1.83 eV, dipole +0.67 eV and work of separation 0.37 J/m²"], "bonding": "shortest distance across 2.93 Å (Bi–O, the film's atom first); contacts within 1.17 times their covalent radii and 0.7 Å of both atoms' shortest: Bi–Ti 4.6 per nm² at 3.18–3.34 Å", "structure": {"cell_A": [[5.363, 5.444, 0.0], [-10.725, 5.444, 0.0], [0.0, 0.0, 43.2]], "symbols": "Ca Ca O O O O Ti Ti O O Ca Ca O O O O Ti Ti O O Ca Ca O O O O Ti Ti O O Ca Ca O O O O Ti Ti O O Ca Ca O O O O Ti Ti O O Ca Ca O O O O Ti Ti O O Ca Ca O O O O Ti Ti O O Ca Ca O O O O Ti Ti O O Ca Ca O O O O Ti Ti O O Ca Ca O O O O Ti Ti O O Ca Ca O O O O Ti Ti O O Ca Ca O O O O Ti Ti O O Ca Ca O O O O Ti Ti O O Ca Ca O O O O Ti Ti O O Ca Ca O O O O Ti Ti O O Bi Bi Bi Bi Bi Bi Bi Bi Bi Bi Bi Bi Bi Bi Bi Bi Bi Bi Bi Bi Bi Bi Bi Bi Bi Bi Bi Bi Bi Bi", "substrate_atoms": 150, "positions_from_the_learned_potential_A": [[-2.59, 5.7, 6.77], [-5.45, 8.43, 6.77], [-2.34, 8.03, 6.56], [-5.7, 5.31, 6.56], [-4.27, 7.04, 8.18], [-3.78, 9.76, 8.18], [-5.36, 5.5, 8.42], [-2.68, 8.22, 8.42], [-6.45, 3.81, 8.73], [-1.59, 6.54, 8.73], [-8.02, 5.23, 10.4], [-0.03, 7.95, 10.4], [-3.08, 8.27, 10.38], [-4.97, 5.54, 10.38], [-1.56, 6.59, 11.96], [-6.48, 3.86, 11.96], [-2.68, 8.17, 12.26], [-5.36, 5.44, 12.26], [-3.8, 9.75, 12.57], [-4.24, 7.02, 12.57], [-2.73, 5.67, 14.17], [-5.32, 8.39, 14.17], [-2.27, 8.07, 14.17], [-5.77, 5.34, 14.17], [-4.24, 7.02, 15.77], [-3.8, 9.75, 15.77], [-5.36, 5.44, 16.07], [-2.68, 8.17, 16.07], [-6.48, 3.86, 16.38], [-1.56, 6.59, 16.38], [-8.0, 5.22, 17.98], [-0.04, 7.94, 17.98], [-3.09, 8.27, 17.98], [-4.95, 5.54, 17.98], [-1.55, 6.62, 19.53], [-6.49, 3.9, 19.54], [-2.69, 8.1, 19.84], [-5.36, 5.38, 19.85], [-3.81, 9.75, 20.19], [-4.23, 7.03, 20.2], [-2.79, 5.62, 21.89], [-5.28, 8.36, 21.87], [-2.22, 8.06, 21.75], [-5.79, 5.33, 21.78], [-4.18, 6.88, 23.39], [-3.87, 9.59, 23.35], [-5.48, 5.55, 23.6], [-2.59, 8.26, 23.54], [-6.54, 3.86, 23.97], [-1.55, 6.57, 23.92], [-7.95, 5.7, 6.77], [-0.09, 2.98, 6.77], [-7.7, 8.03, 6.56], [5.02, 5.31, 6.56], [1.1, 1.6, 8.18], [1.59, 4.32, 8.18], [0.0, 0.05, 8.42], [2.68, 2.78, 8.42], [-6.45, 9.26, 8.73], [-6.95, 6.54, 8.73], [2.71, 5.23, 10.4], [-5.39, 7.95, 10.4], [2.29, 2.82, 10.38], [-10.33, 5.54, 10.38], [-6.92, 6.59, 11.96], [-6.48, 9.31, 11.96], [2.68, 2.72, 12.26], [0.0, 0.0, 12.26], [1.56, 4.3, 12.57], [1.12, 1.58, 12.57], [-8.09, 5.67, 14.17], [0.04, 2.95, 14.17], [-7.64, 8.07, 14.17], [4.95, 5.34, 14.17], [1.12, 1.58, 15.77], [1.56, 4.3, 15.77], [0.0, 0.0, 16.07], [2.68, 2.72, 16.07], [-6.48, 9.31, 16.38], [-6.92, 6.59, 16.38], [2.73, 5.22, 17.98], [-5.41, 7.94, 17.98], [2.27, 2.82, 17.98], [-10.32, 5.54, 17.98], [-6.91, 6.61, 19.56], [-6.49, 9.34, 19.55], [-8.06, 8.11, 19.85], [-5.35, 10.83, 19.85], [1.55, 4.31, 20.19], [1.13, 1.59, 20.19], [-8.13, 5.64, 21.87], [0.08, 2.89, 21.88], [-7.61, 8.07, 21.76], [4.93, 5.36, 21.76], [1.19, 1.44, 23.4], [1.48, 4.17, 23.35], [-0.09, 0.1, 23.58], [2.78, 2.83, 23.58], [-6.51, 9.31, 23.93], [-6.91, 6.6, 23.93], [2.77, 5.7, 6.77], [-5.45, 2.98, 6.77], [-2.34, 2.59, 6.56], [-0.34, 5.31, 6.56], [1.1, 7.04, 8.18], [-3.78, 4.32, 8.18], [0.0, 5.5, 8.42], [-2.68, 2.78, 8.42], [-1.09, 3.81, 8.73], [-1.59, 1.09, 8.73], [-2.65, 5.23, 10.4], [-0.03, 2.51, 10.4], [-3.08, 2.82, 10.38], [0.4, 5.54, 10.38], [-1.56, 1.14, 11.96], [-1.12, 3.86, 11.96], [-2.68, 2.72, 12.26], [-0.0, 5.44, 12.26], [-3.8, 4.3, 12.57], [1.12, 7.02, 12.57], [2.64, 5.67, 14.17], [-5.32, 2.95, 14.17], [-2.27, 2.62, 14.17], [-0.41, 5.34, 14.17], [1.12, 7.02, 15.77], [-3.8, 4.3, 15.77], [-0.0, 5.44, 16.07], [-2.68, 2.72, 16.07], [-1.12, 3.86, 16.38], [-1.56, 1.14, 16.38], [-2.64, 5.22, 17.98], [-0.04, 2.5, 17.98], [-3.09, 2.82, 17.98], [0.41, 5.54, 17.98], [-1.55, 1.17, 19.55], [-1.13, 3.89, 19.55], [-2.7, 2.66, 19.85], [0.01, 5.38, 19.84], [-3.81, 4.31, 20.19], [1.13, 7.03, 20.19], [2.6, 5.64, 21.88], [-5.25, 2.92, 21.89], [-2.26, 2.63, 21.77], [-0.45, 5.36, 21.75], [1.19, 6.87, 23.41], [-3.87, 4.15, 23.43], [-0.1, 5.53, 23.54], [-2.58, 2.83, 23.6], [-1.13, 3.87, 23.93], [-1.52, 1.14, 23.93], [-7.02, 4.35, 36.64], [-7.75, 6.86, 35.02], [-9.57, 4.97, 32.46], [-7.08, 4.22, 30.86], [3.98, 5.56, 28.28], [-9.62, 4.9, 26.67], [0.49, 2.17, 36.64], [-0.24, 4.68, 35.02], [-2.06, 2.79, 32.46], [0.43, 2.04, 30.86], [-4.6, 3.43, 28.46], [-2.19, 2.66, 26.81], [-5.94, 8.71, 36.64], [4.05, 5.77, 35.02], [2.23, 3.88, 32.46], [-6.0, 8.57, 30.86], [-0.31, 4.5, 28.28], [2.18, 3.72, 26.71], [-2.73, 5.44, 36.64], [-3.46, 7.95, 35.02], [-5.28, 6.06, 32.46], [-2.79, 5.31, 30.86], [-7.82, 6.68, 28.3], [-5.3, 5.87, 26.8], [1.56, 6.53, 36.64], [-4.53, 3.59, 35.02], [-0.99, 7.15, 32.46], [1.5, 6.39, 30.87], [-3.5, 7.81, 28.23], [-0.94, 7.07, 26.73]], "relaxed_positions_A": [[-2.59, 5.7, 6.77], [-5.45, 8.43, 6.77], [-2.34, 8.03, 6.56], [-5.7, 5.31, 6.56], [-4.27, 7.04, 8.18], [-3.78, 9.76, 8.18], [-5.36, 5.5, 8.42], [-2.68, 8.22, 8.42], [-6.45, 3.81, 8.73], [-1.59, 6.54, 8.73], [-8.02, 5.23, 10.4], [-0.03, 7.95, 10.4], [-3.08, 8.27, 10.38], [-4.97, 5.54, 10.38], [-1.56, 6.59, 11.96], [-6.48, 3.86, 11.96], [-2.68, 8.17, 12.26], [-5.36, 5.44, 12.26], [-3.8, 9.75, 12.57], [-4.24, 7.02, 12.57], [-2.73, 5.67, 14.17], [-5.32, 8.39, 14.17], [-2.27, 8.07, 14.17], [-5.77, 5.34, 14.17], [-4.24, 7.02, 15.77], [-3.8, 9.75, 15.77], [-5.36, 5.44, 16.07], [-2.68, 8.17, 16.07], [-6.48, 3.86, 16.38], [-1.56, 6.59, 16.38], [-8.0, 5.22, 17.98], [-0.04, 7.94, 17.98], [-3.09, 8.27, 17.98], [-4.95, 5.54, 17.98], [-1.54, 6.62, 19.53], [-6.5, 3.9, 19.54], [-2.69, 8.1, 19.85], [-5.36, 5.38, 19.86], [-3.81, 9.75, 20.19], [-4.22, 7.03, 20.2], [-2.79, 5.62, 21.91], [-5.29, 8.35, 21.89], [-2.22, 8.08, 21.76], [-5.79, 5.34, 21.79], [-4.18, 6.89, 23.4], [-3.88, 9.59, 23.35], [-5.47, 5.54, 23.62], [-2.6, 8.25, 23.56], [-6.54, 3.87, 23.97], [-1.55, 6.58, 23.9], [-7.95, 5.7, 6.77], [-0.09, 2.98, 6.77], [-7.7, 8.03, 6.56], [5.02, 5.31, 6.56], [1.1, 1.6, 8.18], [1.59, 4.32, 8.18], [0.0, 0.05, 8.42], [2.68, 2.78, 8.42], [-6.45, 9.26, 8.73], [-6.95, 6.54, 8.73], [2.71, 5.23, 10.4], [-5.39, 7.95, 10.4], [2.29, 2.82, 10.38], [-10.33, 5.54, 10.38], [-6.92, 6.59, 11.96], [-6.48, 9.31, 11.96], [2.68, 2.72, 12.26], [0.0, 0.0, 12.26], [1.56, 4.3, 12.57], [1.12, 1.58, 12.57], [-8.09, 5.67, 14.17], [0.04, 2.95, 14.17], [-7.64, 8.07, 14.17], [4.95, 5.34, 14.17], [1.12, 1.58, 15.77], [1.56, 4.3, 15.77], [0.0, 0.0, 16.07], [2.68, 2.72, 16.07], [-6.48, 9.31, 16.38], [-6.92, 6.59, 16.38], [2.73, 5.22, 17.98], [-5.41, 7.94, 17.98], [2.27, 2.82, 17.98], [-10.32, 5.54, 17.98], [-6.91, 6.62, 19.55], [-6.49, 9.34, 19.55], [-8.06, 8.11, 19.86], [-5.35, 10.83, 19.86], [1.55, 4.31, 20.19], [1.13, 1.59, 20.19], [-8.13, 5.64, 21.89], [0.08, 2.89, 21.89], [-7.61, 8.08, 21.77], [4.93, 5.36, 21.77], [1.2, 1.44, 23.41], [1.47, 4.17, 23.36], [-0.09, 0.09, 23.6], [2.77, 2.82, 23.59], [-6.52, 9.32, 23.93], [-6.91, 6.6, 23.93], [2.77, 5.7, 6.77], [-5.45, 2.98, 6.77], [-2.34, 2.59, 6.56], [-0.34, 5.31, 6.56], [1.1, 7.04, 8.18], [-3.78, 4.32, 8.18], [0.0, 5.5, 8.42], [-2.68, 2.78, 8.42], [-1.09, 3.81, 8.73], [-1.59, 1.09, 8.73], [-2.65, 5.23, 10.4], [-0.03, 2.51, 10.4], [-3.08, 2.82, 10.38], [0.4, 5.54, 10.38], [-1.56, 1.14, 11.96], [-1.12, 3.86, 11.96], [-2.68, 2.72, 12.26], [0.0, 5.44, 12.26], [-3.8, 4.3, 12.57], [1.12, 7.02, 12.57], [2.64, 5.67, 14.17], [-5.32, 2.95, 14.17], [-2.27, 2.62, 14.17], [-0.41, 5.34, 14.17], [1.12, 7.02, 15.77], [-3.8, 4.3, 15.77], [0.0, 5.44, 16.07], [-2.68, 2.72, 16.07], [-1.12, 3.86, 16.38], [-1.56, 1.14, 16.38], [-2.64, 5.22, 17.98], [-0.04, 2.5, 17.98], [-3.09, 2.82, 17.98], [0.41, 5.54, 17.98], [-1.55, 1.17, 19.55], [-1.13, 3.89, 19.55], [-2.7, 2.66, 19.86], [0.01, 5.38, 19.85], [-3.81, 4.31, 20.2], [1.13, 7.03, 20.2], [2.6, 5.64, 21.9], [-5.26, 2.91, 21.91], [-2.26, 2.64, 21.78], [-0.45, 5.36, 21.76], [1.19, 6.88, 23.42], [-3.88, 4.16, 23.43], [-0.09, 5.52, 23.55], [-2.59, 2.82, 23.62], [-1.15, 3.88, 23.93], [-1.51, 1.15, 23.94], [-7.0, 4.37, 36.61], [-7.73, 6.88, 34.99], [-9.55, 4.99, 32.44], [-7.07, 4.24, 30.83], [3.99, 5.58, 28.32], [-9.61, 4.89, 26.65], [0.51, 2.2, 36.61], [-0.22, 4.7, 34.99], [-2.04, 2.82, 32.44], [0.45, 2.06, 30.82], [-4.58, 3.44, 28.5], [-2.18, 2.67, 26.8], [-5.92, 8.73, 36.61], [4.07, 5.79, 34.99], [2.25, 3.9, 32.44], [-5.98, 8.59, 30.81], [-0.3, 4.51, 28.33], [2.18, 3.74, 26.71], [-2.71, 5.46, 36.61], [-3.44, 7.97, 34.99], [-5.26, 6.08, 32.44], [-2.77, 5.33, 30.82], [-7.81, 6.68, 28.32], [-5.3, 5.87, 26.78], [1.58, 6.55, 36.61], [-4.51, 3.62, 34.99], [-0.97, 7.17, 32.44], [1.52, 6.41, 30.83], [-3.49, 7.81, 28.26], [-0.92, 7.09, 26.72]], "largest_force_eV_per_A": 0.059}, "run_times": ["structure search with the learned potential PET-MAD and D3 (180 atoms): 408 s on 16 vCPUs (AMD EPYC).", "r²SCAN+rVV10 potentials and edges of a bulk crystal in our DFT code (20 atoms): 10 s on 16 vCPUs (AMD EPYC).", "HSE06 band edges of a bulk crystal in our DFT code (20 atoms): 12 s on 60 vCPUs (AMD EPYC).", "r²SCAN+rVV10 relaxation of a slab in our DFT code, 5 runs (30 to 180 atoms): 25 to 1,105 s each on 16 vCPUs (AMD EPYC, Intel Xeon).", "r²SCAN+rVV10 single point of a slab in our DFT code, 2 runs (180 atoms): 310 to 522 s each on 60 vCPUs (AMD EPYC).", "r²SCAN+rVV10 single point of a slab in our DFT code, 3 runs (30 to 150 atoms): 127 to 353 s each on 16 vCPUs (AMD EPYC, Intel Xeon)."]}